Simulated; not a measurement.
{"formula": "Cu3VSeS3", "space_group": "R3m", "property": "surface energy and band edges", "of": {"face": "(1 0 -1 1)", "terminations": ["2 S, with Cu2V at 1.26 Å beneath it as cut", "Cu, with Se at 1.35 Å beneath it as cut"]}, "method": {"name": "r²SCAN on a slab", "program": "dft"}, "notes": ["The cut breaks 6.8 Cu–S (2.29 Å) bonds per nm², besides 3.4 Cu–V (2.70 Å) contacts, for the two new faces together.", "The slab's two sides differ, so its energy and stress are their means, and any pair of numbers is in the order of the terminations.", "The slab is bare and stoichiometric. A learned potential (PET-OMat) chose its cut.", "The remaining notes are on the crystal's structure and ground state.", "r²SCAN puts Cu's and Ag's filled d levels too high, so such a compound's gap is typically 0.6 to 1.1 eV too narrow, and can close."], "caution": "Some of these results are doubtful; see the notes after them.", "structure": {"cell": {"a": 7.747, "c": 9.223}, "sites": [["Cu", "9b", 0.1639, 0.8361, 0], ["V", "3a", 0, 0, 0.169], ["Se", "3a", 0, 0, 0.4227], ["S", "9b", 0.1788, 0.8212, 0.7544]], "relaxed_in": "r²SCAN", "starting_structure": "a guess, made by putting other elements into another crystal's structure, and relaxing or resizing it with learned potentials", "slab": {"atoms": 32, "thickness_A": 21.7, "surface_cell": {"a": 5.43, "b": 5.43, "gamma": 91.1}}}, "values": {"mean_surface_energy_J_per_m2": null, "ionisation_energy_eV": null, "electron_affinity_eV": null}, "ground_state": {"method": "r²SCAN", "program": "dft", "energy_above_hull_meV_per_atom": 0, "magnetic_order": "none"}, "notes_on_the_results": {"notes": ["As cut, the slab has an electric field inside, from a polar cut or from charge that passes between its sides, and it wasn't relaxed. Another termination of this face needn't have one. Such a field tilts a slab's levels, and makes its energy depend on its thickness. So its figures are unreliable, and none is given as a value."], "on_the_method": {"known_error": "None applies, since it gives no value."}}, "run_times": {"this_property": ["The learned potential PET-OMat, first guess at the structure, which DFT may not use (8 atoms): 10 s on 4 vCPUs (AMD EPYC).", "The learned potential PET-OMat, screening and relaxations of candidate slabs, 3 runs (at most 128 atoms): from 75 s (1 face) to 3.5 min (12 faces) on 16 vCPUs (AMD EPYC), summing to 6.3 min.", "r²SCAN single point, 15 runs: from 8 s (16 atoms, 112 k-points) to 99 s (48 atoms, 64 k-points, cell with vacuum) on 16 vCPUs (AMD EPYC), summing to 12 min.", "r²SCAN single point, 9 runs: from 7 s (8 atoms, 72 k-points) to 81 s (8 atoms, 1,200 k-points) on 4 vCPUs (AMD EPYC), summing to 5.5 min.", "r²SCAN relaxation in a fixed cell, 8 runs (cell with vacuum): from 28 s (32 atoms, 25 k-points, 4 steps) to 72 s (48 atoms, 25 k-points, 5 steps) on 16 vCPUs (AMD EPYC), summing to 6.3 min.", "r²SCAN single point with band energies, 3 runs (cell with vacuum): from 57 s (48 atoms, 49 k-points, bands at 7 k-points) to 2.3 min (64 atoms, 16 k-points, bands at 16 k-points) on 16 vCPUs (AMD EPYC), summing to 5.2 min.", "r²SCAN single point with band energies, 2 runs (8 atoms, bands at 1 k-point): 6 s (54 k-points) and 7 s (108 k-points) on 4 vCPUs (AMD EPYC).", "HSE06 single point with band energies (8 atoms, 108 k-points, bands at 4 k-points): 37 s on 16 vCPUs (AMD EPYC).", "HSE06 single point, 3 runs (9 k-points, cell with vacuum): from 1.7 min (32 atoms) to 4.0 min (48 atoms) on 16 vCPUs (AMD EPYC), summing to 7.8 min.", "Together these used 10 vCPU-hours.", "These runs were for 4 cuts of its faces together."]}}